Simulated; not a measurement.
{"subject": "Segregation of Cu to the Σ13 (31-40)[0001] symmetric tilt boundary of Ru (hcp)", "series": ["Guests at the Σ13 (31-40)[0001] symmetric tilt boundary of Ru (hcp), in which the guest changes", "Cu at the grain boundaries of Ru (hcp), in which the boundary changes", "Cu at the Σ13 (31-40)[0001] symmetric tilt boundary of hcp metals, in which the host changes"], "method": "Plane-wave PAW r²SCAN, at a cutoff of 450 eV, with no spin–orbit coupling, zero-point energy or entropy. The periodic cell has 144 sites and one guest for every 0.83 nm² of the boundary, 8.5 Å from its images. Its size is fixed, and its second boundary, whose atoms are held, is 12.0 Å away. The learned potential PET-MAD proposed forms at the boundary from 26 starts. r²SCAN relaxed 6 of those forms, mostly the likeliest to be lowest. The perfect crystal, in a cell of 96 sites, was searched likewise. The starts had the guest both on sites and in holes, and an atom that it replaces goes to the perfect crystal. A guest beside a vacancy wasn't tried, and a large one may lie lower there. Relaxations ran to 0.015 eV/Å, looser than the program's default, on 5 k-points with a Gaussian smearing of 0.25 eV. Each energy is a single point on 30 k-points, at a smearing of 0.15 eV, with a search for lower electronic states, extrapolated to no smearing. In those the program solves a few k-points and interpolates to the rest, which isn't its default, and the search's trials take a coarser mesh. The other cells' meshes are about as dense. The other methods are such single points on r²SCAN's lowest structures, scaled to their own volume of Ru: PBEsol (360 eV, lengths × 0.9954) and RPBE (360 eV, lengths × 1.0116). Neighbours are an element's atoms up to 1.25 times as far as its nearest. A segregation energy is a form's energy less that of the guest's lowest form in the perfect crystal, so a negative one means that the boundary binds it. Whether the guest would dissolve or precipitate isn't tested.", "known_errors": "In our tests on 14 cases in metals, twice the area moved the lowest segregation energy by 0.04 eV on average (6% of the mean size, and at most 0.20 eV), and the change in the work of separation by 0.05 eV on average (5% of the mean size, and at most 0.39 eV). Harder searches on other potentials found a form over 0.05 eV lower, in the bulk or at the boundary, in none of 40 random cases, and on the faces in 1 of 40.", "lab_check": "This sort missed its lab check, of segregation energies in metals. Differences between guests' enthalpies in one metal were off by 0.43 eV, or 139% of their measured size. The median of three of our higher-energy boundaries stood for a polycrystal. Ours is the lowest site's energy at 0 K, while a measurement is made hot, and averages over many sites.", "clean_boundary": {"method": "r²SCAN", "crystal": "hcp", "sigma": 13, "disorientation_deg": 27.8, "work_of_separation_J_m2": 5.06, "roomiest_hole_radius_A": 1.99, "roomiest_hole_radius_in_the_bulk_A": 1.89, "repeat_in_coincidence_cells": 1, "found_by": "A search of 13,219 trials on interatomic potentials, ranked by the learned PET-MAD, varied the grains' slide, the boundary's number of atoms and its repeat, at the crystal's composition. r²SCAN relaxed the lowest candidates, and this is the lowest of those that ended soundly, or the simplest that ties with it."}, "in_the_perfect_crystal": [{"form": "in place of Ru", "r²SCAN": {"site_without_the_guest": {"neighbours": "12 Ru at a mean 2.67 Å", "Voronoi_volume_A3": 13.5}, "guest_to_neighbours_A": {"Ru": [2.65, 2.65, 2.65, 2.65, 2.65, 2.65, 2.71, 2.71, 2.71, 2.71, 2.71, 2.71]}, "guest_Voronoi_volume_A3": 13.6, "largest_move_of_the_host_A": 0.02, "guest_Bader_charge_e": 0.07}}], "at_the_boundary": [{"form": "in place of Ru, 0.6 Å from the plane", "such_places_per_nm2": 4.81, "r²SCAN": {"site_without_the_guest": {"neighbours": "9 Ru at a mean 2.60 Å", "Voronoi_volume_A3": 13.9}, "guest_to_neighbours_A": {"Ru": [2.41, 2.5, 2.52, 2.55, 2.56, 2.58, 2.59, 2.59, 2.66]}, "guest_Voronoi_volume_A3": 13.6, "largest_move_of_the_host_A": 0.15, "guest_Bader_charge_e": 0.01}}, {"form": "in place of Ru, 0.9 Å from the plane", "such_places_per_nm2": 4.81, "r²SCAN": {"site_without_the_guest": {"neighbours": "11 Ru at a mean 2.75 Å", "Voronoi_volume_A3": 14.9}, "guest_to_neighbours_A": {"Ru": [2.5, 2.6, 2.6, 2.71, 2.71, 2.73, 2.75, 2.86, 2.87, 2.87, 2.97, 3.05]}, "guest_Voronoi_volume_A3": 14.8, "largest_move_of_the_host_A": 0.08, "guest_Bader_charge_e": 0.05}}, {"form": "in place of Ru, 1.0 Å from the plane (the roomiest site)", "such_places_per_nm2": 4.81, "r²SCAN": {"site_without_the_guest": {"neighbours": "13 Ru at a mean 2.85 Å", "Voronoi_volume_A3": 15.9}, "guest_to_neighbours_A": {"Ru": [2.66, 2.74, 2.74, 2.74, 2.74, 2.74, 2.8, 2.89, 2.89, 2.95, 2.96, 3.12, 3.12]}, "guest_Voronoi_volume_A3": 16.0, "largest_move_of_the_host_A": 0.05, "guest_Bader_charge_e": 0.12}}, {"form": "in place of Ru, 1.8 Å from the plane (the tightest site)", "such_places_per_nm2": 4.81, "r²SCAN": {"site_without_the_guest": {"neighbours": "11 Ru at a mean 2.64 Å", "Voronoi_volume_A3": 13.3}, "guest_to_neighbours_A": {"Ru": [2.4, 2.54, 2.57, 2.57, 2.57, 2.62, 2.73, 2.73, 2.77, 2.77, 2.8]}, "guest_Voronoi_volume_A3": 13.3, "largest_move_of_the_host_A": 0.08, "guest_Bader_charge_e": 0.05}}, {"form": "in place of Ru, 2.5 Å from the plane", "such_places_per_nm2": 4.81, "r²SCAN": {"site_without_the_guest": {"neighbours": "11 Ru at a mean 2.68 Å", "Voronoi_volume_A3": 14.3}, "guest_to_neighbours_A": {"Ru": [2.59, 2.64, 2.64, 2.65, 2.66, 2.66, 2.73, 2.74, 2.75, 2.75, 2.76]}, "guest_Voronoi_volume_A3": 14.5, "largest_move_of_the_host_A": 0.06, "guest_Bader_charge_e": 0.09}}, {"form": "in place of Ru, 3.2 Å from the plane", "such_places_per_nm2": 4.81, "r²SCAN": {"site_without_the_guest": {"neighbours": "12 Ru at a mean 2.67 Å", "Voronoi_volume_A3": 13.4}, "guest_to_neighbours_A": {"Ru": [2.59, 2.59, 2.64, 2.64, 2.65, 2.65, 2.65, 2.65, 2.66, 2.68, 2.77, 2.94]}, "guest_Voronoi_volume_A3": 13.5, "largest_move_of_the_host_A": 0.03, "guest_Bader_charge_e": 0.06}}], "cohesion": {"method": "The cell is parted at the weakest cut that was found for the clean boundary (others may be as weak) by 13 Å of vacuum, with a dipole correction, and relaxed. The change in the work of separation is the guest's energy on the faces less that in its lowest form at the boundary (Rice and Wang's measure), so a positive one strengthens it and a negative one embrittles it. This is ideal brittle parting, with no plasticity, and it matters only as far as the guest gathers there. r²SCAN relaxed 3 of the potential's forms on the faces.", "lab_check": "This sort passed its lab check, of the sign of a guest's effect on cohesion in metals. Most of those measurements are loose, and the size of the change is unchecked.", "doubts": ["Some of these results are doubtful; see the notes after them."], "with_the_guest_in_its_lowest_form_on_or_just_under_either_face": {"form": "added, 0.5 Å beyond the outermost plane of a face", "r²SCAN": {"guest_to_neighbours_A": {"Ru": [2.57, 2.57, 2.6, 2.63, 2.63, 2.64, 2.68]}, "largest_move_of_the_host_A": 0.07, "guest_Bader_charge_e": -0.01, "change_in_work_function_eV": 0.15, "segregation_energy_eV": -1.53}, "change_in_work_of_separation_eV_per_guest": {"r²SCAN": -0.81, "PBEsol": -0.88, "RPBE": -0.86}, "at_this_coverage": {"r²SCAN": {"J_m2": -0.16, "percent_of_the_clean_work": -3.1}}, "agreement": "The methods agree on the sign. In r²SCAN, PBEsol and RPBE it lowers the work of separation of the boundary. They span 0.07 eV, or 8% of the largest."}, "with_the_guest_left_where_that_cut_finds_it": {"form": "in place of Ru, in the outermost plane of a face", "r²SCAN": {"site_without_the_guest": {"neighbours": "5 Ru at a mean 2.56 Å"}, "guest_to_neighbours_A": {"Ru": [2.56, 2.57, 2.6, 2.6, 2.61]}, "largest_move_of_the_host_A": 0.09, "guest_Bader_charge_e": 0.04, "change_in_work_function_eV": 0.05, "segregation_energy_eV": -1.34}, "change_in_work_of_separation_eV_per_guest": {"r²SCAN": -0.62, "PBEsol": -0.62, "RPBE": -0.65}, "at_this_coverage": {"r²SCAN": {"J_m2": -0.12, "percent_of_the_clean_work": -2.4}}, "agreement": "The methods agree on the sign. In r²SCAN, PBEsol and RPBE it lowers the work of this parting, which isn't the easiest. They span 0.03 eV, or 5% of the largest."}, "notes_on_the_results": {"doubts": ["In r²SCAN and RPBE, on the faces, the cell without the guest is magnetic, which may be an artefact."]}}, "structure": {"about": "The lowest form at the boundary, relaxed in r²SCAN, in Å, from the guest outwards. The boundary is normal to z.", "cell": [[8.525, 0.0, 0.0], [4.262, 9.75, 0.0], [0.0, 0.0, 23.99]], "atoms": "Cu 0.00 0.00 0.00; Ru 0.00 0.51 2.35; Ru 0.00 0.78 -2.38; Ru 0.00 -1.94 -1.62; Ru -2.15 -0.38 -1.32; Ru 2.15 -0.38 -1.32; Ru 0.00 2.58 -0.11; Ru -2.15 -0.71 1.27; Ru 2.15 -0.71 1.27; Ru 0.00 -2.20 1.49; Ru 2.15 1.96 1.62; Ru -2.15 1.96 1.62; Ru -2.11 2.23 -1.81; Ru 2.12 2.23 -1.81; Ru 2.14 -3.01 -0.33; Ru -2.14 -3.00 -0.33; Ru 0.00 3.06 2.82; Ru 4.26 0.20 0.04; Ru 0.00 -1.12 -4.21; Ru 2.13 0.08 3.83; Ru -2.13 0.08 3.83; Ru 0.00 -1.41 4.15; Ru 2.14 -2.25 -3.12; Ru -2.14 -2.25 -3.12; Ru 0.00 3.36 -2.92; Ru 2.13 0.39 -3.90; Ru -2.13 0.39 -3.89; Ru 2.13 -2.57 3.10; Ru -2.13 -2.57 3.10; Ru 2.11 4.11 -0.03; Ru -2.12 4.11 -0.03; Ru 0.00 -4.49 -1.20; Ru 0.00 -4.65 1.18; Ru -4.26 -1.89 -1.59; Ru 4.26 0.48 2.44; Ru 4.26 0.80 -2.42; Ru -4.26 -2.18 1.50; Ru 4.26 2.65 -0.18; Ru 0.00 1.20 4.90; Ru 0.00 1.51 -4.96; Ru 0.00 -3.71 -3.68; Ru 0.00 -4.01 3.66; Ru 2.13 2.68 4.36; Ru -2.13 2.68 4.36; Ru -2.13 4.58 2.58; Ru 2.13 4.58 2.58; Ru 2.13 2.99 -4.44; Ru -2.13 2.99 -4.44; Ru -2.13 -4.87 -2.60; Ru 2.13 -4.87 -2.60; Ru 4.26 3.06 2.84; Ru -4.26 -1.12 -4.23; Ru -4.26 -1.42 4.19; Ru 4.26 3.37 -2.93; Ru 2.13 -1.51 -5.74; Ru -2.13 -1.51 -5.74; Ru -4.26 -4.49 -1.19; Ru 2.12 -1.82 5.69; Ru -2.13 -1.82 5.69; Ru -4.26 -4.63 1.19; Ru 4.26 1.21 4.94; Ru 0.00 3.81 5.49; Ru 4.26 1.52 -4.99; Ru -4.26 -3.72 -3.69; Ru 2.13 0.80 6.43; Ru -2.13 0.80 6.43; Ru 0.00 -0.70 6.79; Ru 0.00 -0.38 -6.83; Ru 0.00 4.12 -5.54; Ru -4.26 -4.02 3.67; Ru 2.13 1.13 -6.50; Ru -2.13 1.13 -6.50; Ru 2.13 -4.12 -5.19; Ru -2.13 -4.12 -5.19; Ru 0.00 -2.99 -6.29; Ru 0.00 -3.31 6.24; Ru 2.13 -4.44 5.15; Ru -2.13 -4.44 5.15; Ru 0.00 1.92 7.53; Ru 4.26 3.81 5.48; Ru 0.00 2.26 -7.62; Ru -4.26 -0.70 6.79; Ru -4.26 -0.37 -6.84; Ru 2.13 3.41 6.99; Ru -2.13 3.41 6.99; Ru 4.26 4.12 -5.54; Ru -4.26 -2.99 -6.28; Ru 2.13 3.73 -7.04; Ru -2.13 3.73 -7.04; Ru -4.26 -3.31 6.24; Ru 2.13 -1.11 8.29; Ru -2.13 -1.11 8.29; Ru 2.13 -0.78 -8.33; Ru -2.13 -0.78 -8.33; Ru 2.13 -3.37 -7.79; Ru -2.13 -3.37 -7.79; Ru 2.13 -3.71 7.76; Ru -2.13 -3.71 7.76; Ru 4.26 1.92 7.54; Ru 4.26 2.26 -7.62; Ru 0.00 -2.22 -8.88; Ru 0.00 -2.59 8.87; Ru 0.00 4.54 8.08; Ru 0.00 0.02 9.38; Ru 2.13 1.52 9.04; Ru -2.13 1.52 9.04; Ru 0.00 0.39 -9.41; Ru 0.00 4.87 -8.13; Ru 2.13 1.90 -9.15; Ru -2.13 1.90 -9.15; Ru -4.26 -2.22 -8.88; Ru -4.26 -2.59 8.88; Ru 4.26 4.54 8.08; Ru 4.26 0.02 9.38; Ru 4.26 0.39 -9.41; Ru 4.26 4.87 -8.13; Ru 0.00 2.66 10.13; Ru 2.13 4.12 9.57; Ru -2.13 4.12 9.57; Ru 2.13 4.49 -9.55; Ru -2.13 4.49 -9.55; Ru 0.00 3.03 -10.39; Ru 2.13 -0.38 10.80; Ru -2.13 -0.38 10.80; Ru 2.13 -0.16 -10.81; Ru -2.13 -0.16 -10.81; Ru 2.13 -2.60 -10.50; Ru 2.13 -2.97 10.40; Ru -2.13 -2.97 10.40; Ru -2.13 -2.60 -10.50; Ru 4.26 2.66 10.13; Ru 0.00 -4.08 -10.70; Ru 0.00 -4.48 10.66; Ru 4.26 3.03 -10.39; Ru 0.00 -1.85 11.64; Ru 0.00 0.79 11.95; Ru 2.13 2.28 11.75; Ru -2.13 2.28 11.75; Ru -4.26 -4.08 -10.70; Ru -4.26 -4.48 10.66; Ru -4.26 -1.85 11.64; Ru 4.26 0.79 11.95; Ru 2.13 4.72 -11.93; Ru -2.13 4.72 -11.93"}, "run_times": ["relaxations with the learned potential PET-MAD, which propose the guest's sites, 3 runs (96 to 144 atoms): 105 to 236 s each on 16 vCPUs (AMD EPYC).", "r²SCAN relaxation, 11 runs (96 to 144 atoms): 79 to 753 s each on 8 vCPUs (AMD EPYC, Intel Xeon).", "r²SCAN single point, with a search for lower electronic states, in the DFT code, 2 runs (96 atoms): 659 to 863 s each on 8 vCPUs (AMD EPYC).", "PBEsol stresses of the perfect crystal, for its lattice, in the DFT code (2 atoms): 13 s on 16 vCPUs (AMD EPYC).", "PBEsol single point, with a search for lower electronic states, in the DFT code, 2 runs (96 atoms): 295 to 417 s each on 8 vCPUs (AMD EPYC).", "RPBE stresses of the perfect crystal, for its lattice, in the DFT code (2 atoms): 13 s on 16 vCPUs (AMD EPYC).", "RPBE single point, with a search for lower electronic states, in the DFT code, 2 runs (96 atoms): 255 to 420 s each on 8 vCPUs (AMD EPYC).", "r²SCAN single point, with a search for lower electronic states, in the DFT code, 7 runs (144 atoms): 859 to 1,282 s each on 16 vCPUs (AMD EPYC, Intel Xeon).", "PBEsol single point, with a search for lower electronic states, in the DFT code (144 atoms): 469 s on 16 vCPUs (Intel Xeon).", "PBEsol single point, with a search for lower electronic states, in the DFT code, 4 runs (144 to 145 atoms): 25 to 36 s each on one H200.", "RPBE single point, with a search for lower electronic states, in the DFT code (144 atoms): 395 s on 16 vCPUs (AMD EPYC).", "RPBE single point, with a search for lower electronic states, in the DFT code, 4 runs (144 to 145 atoms): 23 to 74 s each on one H200.", "r²SCAN relaxation, 2 runs (144 atoms): 26 to 37 s each on one H200.", "r²SCAN relaxation, 3 runs (144 to 145 atoms): 967 to 1,840 s each on 16 vCPUs (AMD EPYC, Intel Xeon).", "r²SCAN single point, with a search for lower electronic states, in the DFT code, 3 runs (144 to 145 atoms): 160 to 226 s each on one H200."]}